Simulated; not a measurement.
{"material": "Pnma TiB(001) on P6₃/mmc SrCuAs(10-10)", "family": "metals on semiconductors and insulators", "design": {"substrate": "SrCuAs", "film": "TiB", "fit": 1}, "method": "One abrupt interface between two stoichiometric slabs in vacuum, at 0 K, with the film strained to the substrate. Each crystal was relaxed beforehand in r²SCAN+rVV10 in VASP. The learned potential PET-MAD ranked its faces and endings, and with D3 chose the arrangement, and but for a ferromagnet set the film's thinning and inner displacements and each slab's far face, which DFT holds as they are. r²SCAN+rVV10 in our DFT code (PAW, 480 eV, dipole correction) relaxed up to 6 Å on each side of the interface, and the same atoms of each slab alone, for up to three pairs of endings. The values are those of the pair with the highest work of separation less what its two cuts cost in the potential. Band edges are those of the unstrained bulk crystals in HSE06, plus any spin–orbit shift from r²SCAN in VASP, lined up by the atoms' potentials in each slab's middle, and followed to the interface along any field there.", "check_against_measurements": {"summary": "The barriers were compared with published measurements on 249 pairs, whatever face was measured and with a pair's two barriers related by its measured gap, and were 0.45 eV off for electrons and 0.53 for holes (root mean square), with the largest misses on wide gaps. Their differences between two substrates under one metal beat predicting none, though for electrons only narrowly without the gaps of over 5 eV, but those between two metals on one substrate didn't: they were 0.44 eV off against 0.38, though 70% of those measured at 0.2 eV or more had the right sign. The works were compared with those of 62 pairs, mostly from liquid drops on ceramics or glass and then raised by 28% (the median by which the solid metals' calculated surface energies exceed their liquids' measured surface tensions), and were 0.76 J/m² too high on average, most of all on nitrides, SiC and diamond, and their differences were worse than predicting none (1.04 against 0.54 J/m²). The dipole is unchecked. Where two metals' barriers were calculated to differ by 0.65 eV or more, the measured difference was typically a third of that, so a ranking of metals is the calculation's, and may not hold in real contacts. The 25 electron barriers that were calculated at 0.6 eV or less, with 1.5 eV or more for holes, were 0.5 eV too low on average. About a fifth of the library was added after this comparison: most of its magnets, ordered alloys and semimetals, every crystal of over 24 atoms, and those with Pr, Nd or a noble gas. Eleven electron barriers with those metals, seven of them Cr's, were then 0.77 eV off, or 0.43 without Cr on BN, which was 2.2 eV too low. Three more were stopped unfinished.", "properties": {"electron barrier": {"bar": "missed, with an error in a change of substrate of 0.63 eV, against a bar of 0.40 and 1.31 for predicting no change", "least_change_taken_as_resolved": "0.65 eV"}, "hole barrier": {"bar": "missed, with an error in a change of substrate of 0.80 eV, against a bar of 0.40 and 1.71 for predicting no change", "least_change_taken_as_resolved": "0.8 eV"}}, "failed": {"a barrier's change between two metals on one substrate": "an error of 0.44 eV, against a bar of 0.40 and 0.38 for predicting no change", "work of separation": "an error in a change of 1.04 J/m², against a bar of 0.45 and 0.54 for predicting no change"}}, "warnings": ["Nothing tests whether the two crystals would react, or whether this interface could be grown. Other faces, endings or oxygen contents can give very different values."], "caution": "Some of these results are doubtful; see the notes after them.", "substrate": {"formula": "SrCuAs", "space_group": "P6_3/mmc", "lattice_lengths_A": [4.242, 4.242, 8.512], "face": "(10-10)", "cells_in_the_ending": 1, "outer_planes_before_relaxing": "Cu, As at 1.2 Å, Sr₂ at 2.4 Å", "hse06_gap_eV": 0.52, "spin_orbit_coupling_included": true, "bare_ionisation_energy_eV": 3.52, "bare_electron_affinity_eV": 3.0}, "film": {"formula": "TiB", "space_group": "Pnma", "lattice_lengths_A": [6.101, 3.047, 4.554], "face": "(001)", "cells_in_the_ending": 1, "outer_planes_before_relaxing": "TiB, TiB at 1.1 Å, TiB at 2.3 Å", "bare_work_function_eV": 3.72}, "fit": "4 cells of TiB(001) on 2 of SrCuAs(10-10), with [120] along [1-210], in 72.2 Å² and 168 atoms; the film is strained by −1.3% and −1.6% in the plane and +0.8% along its normal", "values": {"electron_barrier_eV": 0.46, "hole_barrier_eV": 0.07, "work_of_separation_J_per_m2": 2.33, "shortest_distance_across_A": 2.12, "interface_dipole_eV": 0.26}, "standard_errors": {"electron_barrier_eV": 0.2, "hole_barrier_eV": 0.2}, "definitions": {"electron_barrier_eV": "The substrate's conduction edge less the Fermi level.", "hole_barrier_eV": "The Fermi level less the substrate's valence edge.", "work_of_separation_J_per_m2": "The energy to part the interface into two relaxed slabs, with the film still strained.", "shortest_distance_across_A": "The shortest distance between an atom of the substrate and one of the film.", "interface_dipole_eV": "How far joining raises the film's levels against the substrate's, from where a common vacuum level puts them.", "standard_errors": "Rough allowances for tied endings, a field in a slab or charge in r²SCAN's bands. They aren't statistical, and leave out the method's own error."}, "search": ["the learned potential PET-MAD, with D3's dispersion, relaxed 30 placings of 3 pairs of endings, and has a work of separation of 2.67 J/m² for this one", "SrCuAs ends, before relaxing and in one cell of its face, in Cu, As at 1.2 Å, Sr₂ at 2.4 Å", "TiB ends, before relaxing and in one cell of its face, in TiB, TiB at 1.1 Å, TiB at 2.3 Å"], "other_endings": ["in the same DFT with TiB ending in TiB, TiB at 1.3 Å, TiB at 2.3 Å, which ranks 0.34 J/m² behind: electron barrier 0.59 eV, hole barrier −0.07 eV, dipole +0.00 eV and work of separation 1.89 J/m²", "in the same DFT with TiB ending in B, TiB at 1.0 Å, TiB at 2.2 Å, which ranks 0.79 J/m² behind: electron barrier 0.65 eV, hole barrier −0.12 eV, dipole +0.24 eV and work of separation 1.75 J/m²"], "bonding": "shortest distance across 2.12 Å (B–Cu, the film's atom first); contacts within 1.17 times their covalent radii and 0.7 Å of both atoms' shortest: B–Cu 8.3 per nm² at 2.12–2.28 Å, B–As 1.4 per nm² at 2.31 Å, Ti–Cu 5.5 per nm² at 2.59–2.67 Å, Ti–As 6.9 per nm² at 2.64–2.94 Å, Ti–Sr 2.8 per nm² at 3.66–3.96 Å", "structure": {"cell_A": [[8.484, 0.0, 0.0], [0.0, 8.512, 0.0], [0.0, 0.0, 50.4]], "symbols": "Cu As Sr Sr Cu As Cu As Sr Sr Cu As Cu As Sr Sr Cu As Cu As Sr Sr Cu As Cu As Sr Sr Cu As Cu As Sr Sr As Cu Cu As Sr Sr Cu As Cu As Sr Sr Cu As Cu As Sr Sr Cu As Cu As Sr Sr Cu As Cu As Sr Sr Cu As Cu As Sr Sr As Cu Ti B B Ti Ti B B Ti Ti B B Ti Ti B B Ti Ti B B Ti Ti B B Ti Ti B B Ti Ti B B Ti Ti B B Ti Ti B B Ti Ti B B Ti Ti B B Ti Ti B B Ti Ti B B Ti Ti B B Ti Ti B B Ti Ti B B Ti Ti B B Ti Ti B B Ti Ti B B Ti Ti B B Ti Ti B B Ti Ti B B Ti Ti B B Ti", "substrate_atoms": 72, "positions_from_the_learned_potential_A": [[2.12, 6.38, 7.24], [8.48, 6.38, 8.07], [2.12, 0.02, 9.34], [2.12, 4.23, 9.34], [4.24, 6.38, 10.51], [4.24, 2.13, 10.47], [2.12, 2.13, 11.73], [2.12, 6.38, 11.72], [0.0, 0.0, 12.95], [0.0, 4.26, 12.95], [2.12, 6.38, 14.18], [2.12, 2.13, 14.18], [0.0, 2.13, 15.4], [0.0, 6.38, 15.4], [2.12, 0.0, 16.63], [2.12, 4.26, 16.63], [4.24, 6.38, 17.85], [4.24, 2.13, 17.85], [2.12, 2.13, 19.08], [2.12, 6.38, 19.08], [0.0, 0.0, 20.3], [0.0, 4.26, 20.3], [2.12, 6.38, 21.53], [2.12, 2.13, 21.53], [0.0, 2.13, 22.75], [0.0, 6.38, 22.75], [2.11, 8.49, 23.96], [2.11, 4.27, 23.96], [4.22, 6.36, 25.17], [4.27, 2.14, 25.21], [2.12, 2.17, 26.27], [2.11, 6.36, 26.41], [8.48, 8.42, 27.62], [8.36, 4.4, 27.76], [2.0, 2.27, 28.69], [2.22, 8.47, 29.82], [6.36, 6.38, 7.24], [4.24, 6.38, 8.07], [6.37, 0.02, 9.34], [6.36, 4.23, 9.34], [8.48, 6.38, 10.51], [0.0, 2.13, 10.47], [6.36, 2.13, 11.73], [6.36, 6.38, 11.72], [4.24, 0.0, 12.95], [4.24, 4.26, 12.95], [6.36, 6.38, 14.18], [6.36, 2.13, 14.18], [4.24, 2.13, 15.4], [4.24, 6.38, 15.4], [6.36, 0.0, 16.63], [6.36, 4.26, 16.63], [8.48, 6.38, 17.85], [8.48, 2.13, 17.85], [6.36, 2.13, 19.08], [6.36, 6.38, 19.08], [4.24, 0.0, 20.3], [4.24, 4.26, 20.3], [6.36, 6.38, 21.53], [6.36, 2.13, 21.53], [4.24, 2.13, 22.75], [4.24, 6.38, 22.75], [6.37, 8.5, 23.96], [6.37, 4.27, 23.96], [0.01, 6.36, 25.19], [8.47, 2.14, 25.22], [6.38, 2.15, 26.42], [6.36, 6.38, 26.36], [4.27, 8.45, 27.52], [4.3, 4.34, 27.64], [6.43, 2.02, 28.89], [4.22, 2.11, 29.78], [6.47, 4.18, 43.16], [0.15, 4.13, 42.89], [3.65, 7.0, 42.2], [5.94, 6.84, 42.03], [8.06, 4.71, 40.83], [5.76, 4.89, 40.76], [6.56, 6.21, 39.86], [4.26, 6.39, 39.74], [6.39, 4.26, 38.58], [0.21, 4.08, 38.46], [3.65, 7.01, 37.57], [5.95, 6.83, 37.46], [8.07, 4.7, 36.29], [5.77, 4.88, 36.18], [6.57, 6.21, 35.28], [4.27, 6.38, 35.18], [6.39, 4.27, 34.0], [0.2, 4.08, 33.88], [3.64, 7.01, 33.02], [5.94, 6.84, 32.9], [8.07, 4.71, 31.69], [5.76, 4.9, 31.52], [6.51, 6.26, 30.8], [4.26, 6.4, 30.65], [4.35, 2.05, 43.16], [6.52, 2.0, 42.89], [1.53, 4.87, 42.2], [3.82, 4.71, 42.03], [5.94, 2.58, 40.83], [3.64, 2.76, 40.76], [4.44, 4.08, 39.86], [2.14, 4.27, 39.74], [4.27, 2.13, 38.58], [6.57, 1.95, 38.46], [1.53, 4.88, 37.57], [3.83, 4.7, 37.46], [5.95, 2.57, 36.29], [3.65, 2.76, 36.18], [4.45, 4.08, 35.28], [2.14, 4.26, 35.17], [4.27, 2.14, 34.01], [6.57, 1.96, 33.88], [1.52, 4.89, 32.99], [3.82, 4.72, 32.92], [5.97, 2.59, 31.69], [3.66, 2.78, 31.7], [4.4, 4.14, 30.81], [2.22, 4.21, 30.6], [2.22, 8.43, 43.16], [4.39, 8.39, 42.89], [7.9, 2.74, 42.2], [1.7, 2.58, 42.03], [3.82, 0.46, 40.83], [1.52, 0.64, 40.76], [2.32, 1.96, 39.86], [0.02, 2.14, 39.74], [2.15, 0.0, 38.58], [4.45, 8.33, 38.46], [7.89, 2.76, 37.57], [1.71, 2.57, 37.46], [3.83, 0.45, 36.29], [1.53, 0.63, 36.18], [2.33, 1.95, 35.28], [0.02, 2.13, 35.16], [2.13, 0.01, 34.01], [4.45, 8.34, 33.93], [7.88, 2.77, 32.97], [1.69, 2.59, 32.9], [3.84, 0.41, 31.82], [1.5, 0.63, 31.7], [2.37, 1.91, 30.88], [0.07, 2.05, 30.54], [0.1, 6.3, 43.16], [2.27, 6.26, 42.89], [5.78, 0.62, 42.2], [8.06, 0.45, 42.03], [1.69, 6.84, 40.83], [7.88, 7.02, 40.76], [0.2, 8.34, 39.86], [6.38, 0.01, 39.74], [0.02, 6.39, 38.58], [2.33, 6.21, 38.46], [5.77, 0.63, 37.57], [8.07, 0.44, 37.46], [1.71, 6.83, 36.29], [7.89, 7.01, 36.18], [0.21, 8.34, 35.28], [6.39, 0.0, 35.17], [0.01, 6.39, 34.01], [2.32, 6.21, 33.91], [5.77, 0.64, 33.0], [8.05, 0.45, 32.89], [1.69, 6.82, 31.73], [7.87, 7.02, 31.52], [0.19, 8.35, 30.78], [6.38, 8.49, 30.58]], "relaxed_positions_A": [[2.12, 6.38, 7.24], [8.48, 6.38, 8.07], [2.12, 0.02, 9.34], [2.12, 4.23, 9.34], [4.24, 6.38, 10.51], [4.24, 2.13, 10.47], [2.12, 2.13, 11.73], [2.12, 6.38, 11.72], [0.0, 0.0, 12.95], [0.0, 4.26, 12.95], [2.12, 6.38, 14.18], [2.12, 2.13, 14.18], [0.0, 2.13, 15.4], [0.0, 6.38, 15.4], [2.12, 0.0, 16.63], [2.12, 4.26, 16.63], [4.24, 6.38, 17.85], [4.24, 2.13, 17.85], [2.12, 2.13, 19.08], [2.12, 6.38, 19.08], [0.0, 0.0, 20.3], [0.0, 4.26, 20.3], [2.12, 6.38, 21.53], [2.12, 2.13, 21.53], [0.0, 2.13, 22.75], [0.0, 6.38, 22.75], [2.11, 8.49, 23.97], [2.11, 4.27, 23.96], [4.23, 6.36, 25.16], [4.26, 2.14, 25.2], [2.12, 2.17, 26.28], [2.12, 6.33, 26.38], [8.49, 8.38, 27.68], [8.36, 4.44, 27.82], [1.99, 2.28, 28.69], [2.24, 8.52, 29.86], [6.36, 6.38, 7.24], [4.24, 6.38, 8.07], [6.37, 0.02, 9.34], [6.36, 4.23, 9.34], [8.48, 6.38, 10.51], [0.0, 2.13, 10.47], [6.36, 2.13, 11.73], [6.36, 6.38, 11.72], [4.24, 0.0, 12.95], [4.24, 4.26, 12.95], [6.36, 6.38, 14.18], [6.36, 2.13, 14.18], [4.24, 2.13, 15.4], [4.24, 6.38, 15.4], [6.36, 0.0, 16.63], [6.36, 4.26, 16.63], [8.48, 6.38, 17.85], [8.48, 2.13, 17.85], [6.36, 2.13, 19.08], [6.36, 6.38, 19.08], [4.24, 0.0, 20.3], [4.24, 4.26, 20.3], [6.36, 6.38, 21.53], [6.36, 2.13, 21.53], [4.24, 2.13, 22.75], [4.24, 6.38, 22.75], [6.37, 8.5, 23.97], [6.37, 4.26, 23.97], [0.01, 6.35, 25.18], [8.47, 2.13, 25.22], [6.38, 2.13, 26.42], [6.35, 6.38, 26.35], [4.25, 8.45, 27.55], [4.32, 4.32, 27.66], [6.43, 2.01, 28.88], [4.21, 2.1, 29.82], [6.46, 4.18, 43.21], [0.15, 4.14, 42.94], [3.65, 7.01, 42.25], [5.94, 6.85, 42.08], [8.05, 4.72, 40.88], [5.76, 4.9, 40.81], [6.56, 6.22, 39.91], [4.26, 6.4, 39.79], [6.38, 4.27, 38.63], [0.2, 4.09, 38.51], [3.64, 7.02, 37.62], [5.95, 6.84, 37.5], [8.07, 4.71, 36.34], [5.76, 4.89, 36.23], [6.57, 6.21, 35.33], [4.27, 6.39, 35.22], [6.39, 4.27, 34.04], [0.2, 4.09, 33.92], [3.64, 7.01, 33.05], [5.94, 6.85, 32.96], [8.06, 4.73, 31.76], [5.75, 4.92, 31.57], [6.48, 6.29, 30.84], [4.24, 6.41, 30.67], [4.34, 2.06, 43.21], [6.51, 2.01, 42.94], [1.53, 4.88, 42.25], [3.82, 4.72, 42.08], [5.93, 2.59, 40.88], [3.64, 2.77, 40.81], [4.44, 4.09, 39.91], [2.14, 4.27, 39.79], [4.26, 2.14, 38.63], [6.57, 1.96, 38.51], [1.52, 4.89, 37.62], [3.82, 4.71, 37.5], [5.94, 2.58, 36.34], [3.64, 2.76, 36.23], [4.45, 4.09, 35.33], [2.14, 4.26, 35.21], [4.27, 2.14, 34.05], [6.57, 1.97, 33.91], [1.52, 4.89, 33.03], [3.82, 4.72, 32.96], [5.97, 2.6, 31.73], [3.66, 2.78, 31.75], [4.4, 4.13, 30.84], [2.22, 4.2, 30.62], [2.22, 8.44, 43.21], [4.39, 8.39, 42.94], [7.89, 2.75, 42.25], [1.69, 2.59, 42.08], [3.81, 0.46, 40.88], [1.51, 0.64, 40.81], [2.32, 1.96, 39.91], [0.01, 2.15, 39.79], [2.14, 0.01, 38.63], [4.45, 8.34, 38.51], [7.89, 2.76, 37.62], [1.7, 2.58, 37.5], [3.82, 0.45, 36.34], [1.52, 0.64, 36.23], [2.32, 1.96, 35.33], [0.02, 2.14, 35.21], [2.13, 0.0, 34.05], [4.45, 8.34, 33.96], [7.88, 2.78, 33.01], [1.69, 2.6, 32.94], [3.84, 0.41, 31.85], [1.5, 0.65, 31.75], [2.38, 1.92, 30.94], [0.09, 2.05, 30.55], [0.1, 6.31, 43.21], [2.27, 6.27, 42.94], [5.77, 0.62, 42.25], [8.06, 0.46, 42.08], [1.69, 6.85, 40.88], [7.88, 7.03, 40.81], [0.2, 8.35, 39.91], [6.38, 0.02, 39.79], [0.02, 6.4, 38.63], [2.33, 6.21, 38.51], [5.76, 0.64, 37.62], [8.07, 0.45, 37.5], [1.7, 6.84, 36.34], [7.89, 7.02, 36.23], [0.2, 8.34, 35.33], [6.39, 0.01, 35.21], [0.02, 6.39, 34.05], [2.32, 6.21, 33.93], [5.77, 0.64, 33.03], [8.05, 0.46, 32.93], [1.68, 6.82, 31.77], [7.86, 7.02, 31.58], [0.21, 8.36, 30.84], [6.39, 8.52, 30.59]], "largest_force_eV_per_A": 0.017}, "notes_on_the_results": {"known_limit": "The crystals have begun to react or mix, which the values include, where atoms have lost at least half of their shortest bonds to their own crystal and are bonded to the other: 1 Cu of SrCuAs (from As to B). Against measurements of liquid metals on crystals with a gap, this method's works of separation did worse than predicting no change. They are those of ideal, clean faces, and can be many times the measured ones, above all on diamond, SiC and nitrides. Where a line on other endings gives only their values, their warnings weren't printed. Such an ending may have a field, charge in its bands, next to no gap or rearranged atoms, as about half of those in a test of junctions did.", "warnings": ["The Fermi level has reached r²SCAN's own valence band, whose carriers hold it back, so the barriers are less sure. The edges are read just behind the relaxed atoms.", "The interface has rearranged, moving an atom of Cu in SrCuAs by 3.1 Å. The work includes that, and another search could end elsewhere."]}, "run_times": ["structure search with the learned potential PET-MAD and D3 (168 atoms): 452 s on 16 vCPUs (AMD EPYC).", "r²SCAN+rVV10 potentials and edges of a bulk crystal in our DFT code (6 atoms): 8 s on 16 vCPUs (AMD EPYC).", "HSE06 band edges of a bulk crystal in our DFT code (6 atoms): 10 s on 16 vCPUs (AMD EPYC).", "r²SCAN+rVV10 relaxation of a slab in our DFT code, 7 runs (72 to 168 atoms): 40 to 663 s each on 16 vCPUs (AMD EPYC).", "r²SCAN+rVV10 single point of a slab in our DFT code, 7 runs (72 to 168 atoms): 57 to 605 s each on 16 vCPUs (AMD EPYC, Intel Xeon)."]}